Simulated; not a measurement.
{"material": "amorphous C₅₆B₂₉N₁₅ at 2.857 g/cm³", "nominal_atomic_percent": {"B": 29.0, "C": 56.0, "N": 15.0}, "how_its_cells_were_made": "Learned potentials (NEPs) cooled 6 melts of about 100 atoms (starting temperature 4700 to 4800 K) at 10 to 11 K/ps, at the stated density. Of several coolings of each, the amorphous one of lowest energy was annealed by the learned potential PET-MAD. The amorphous ones were 2 from NEP89. VASP, in r²SCAN+rVV10 without spin, then relaxed each glass's atoms at 0 K. Springs hindered gas molecules from forming while it was hot. The density is an input. So fast a quench leaves far more dangling bonds than a real film has, and the composition may really crystallise or unmix.", "no_result": "Its thermal conductivity was to be calculated by the theory of Allen and Feldman, in r²SCAN+rVV10 by our DFT code. Our mean needs 3 amorphous cells with a value, and it had 2.", "notes_on_the_results": {"remarks": ["4 of the 6 melts ended with crystallites or stacked layers, and are left out."]}, "run_times": ["r²SCAN+rVV10 relaxation, perturbation theory with a field and Allen–Feldman sums in our DFT code, 2 runs (100 atoms): 345 to 430 s each on 16 vCPUs (AMD EPYC)."]}